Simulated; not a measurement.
{"material": "Fm-3m CaF₂(111) on R-3m YOF(0001)", "family": "junctions of semiconductors and insulators", "design": {"substrate": "YOF", "film": "CaF2", "fit": 1}, "method": "One abrupt interface between two stoichiometric slabs in vacuum, at 0 K, with the film strained to the substrate. Indices are on the axes of each space group's standard setting. Each crystal was relaxed beforehand in r²SCAN+rVV10 in VASP. The learned potential PET-MAD ranked its faces and endings, and with D3 chose the arrangement, and but for magnetic metals and some other magnets set the film's thinning and inner displacements and each slab's far face, which DFT holds as they are. r²SCAN+rVV10 in our DFT code (PAW, 480 eV, dipole correction) relaxed up to 6 Å on each side of the interface, and the same atoms of each slab alone, for up to three pairs of endings. The values are those of the pair with the highest work of separation less the cost of its two cuts, which is the potential's less what the bare slabs gain in DFT. Band edges are those of the unstrained bulk crystals in HSE06, plus any spin–orbit shift from r²SCAN in VASP, lined up by the atoms' potentials in each slab's middle, and followed to the interface along any field there.", "check_against_measurements": {"summary": "The valence offsets were compared with published measurements on 103 pairs, whatever face was measured, and the conduction offsets on 40, many of them derived from measured gaps. They were 0.91 and 0.93 eV off (root mean square). Half of the valence offsets were within 0.38 eV, but 19 missed by over 1 eV, and the worst by 3.9 eV. Sorted afterwards, those with a face that is said to be made neutral by a partly filled plane, or with a warning of a field, did no better than predicting no change, and those with a gap of over 6 eV were about 1.2 eV off. The work and the dipole are unchecked. About a fifth of the library was added after this comparison: most of its magnets, ordered alloys and semimetals, every crystal of over 24 atoms, and those with Pr, Nd or a noble gas.", "properties": {"valence offset": {"bar": "missed, with a mean error in a change of 0.92 eV, against a bar of 0.35 and 1.76 for predicting no change", "least_change_taken_as_resolved": "0.95 eV"}, "conduction offset": {"bar": "missed, with a mean error in a change of 0.70 eV, against a bar of 0.35 and 1.42 for predicting no change", "least_change_taken_as_resolved": "0.95 eV"}}}, "known_limit": "Our DFT code often warns that a k-mesh, which is shifted off Γ, lacks the crystal's symmetry. For 107 bulk crystals with that warning, the HSE06 gaps were within 0.1 eV of VASP's. Its effect on the slabs is untested.", "warnings": ["Nothing tests how far the two crystals would react in time, or whether this interface could be grown. Other faces, endings or oxygen contents can give very different values."], "substrate": {"formula": "YOF", "space_group": "R-3m", "lattice_lengths_A": [3.786, 3.786, 18.832], "face": "(0001)", "cells_in_the_ending": 1, "outer_planes_before_relaxing": "F, Y at 1.0 Å, O at 1.6 Å", "on_the_relaxed_bare_face": "each element's outermost atom lies at a depth of 0.0 Å for F, 1.1 Å for Y and 1.6 Å for O", "hse06_gap_eV": 6.66, "r2scan_rvv10_gap_without_spin_orbit_coupling_eV": 5.47, "spin_orbit_coupling_included": true, "bare_ionisation_energy_eV": 7.53, "bare_electron_affinity_eV": 0.87}, "film": {"formula": "CaF2", "space_group": "Fm-3m", "lattice_lengths_A": [5.427, 5.427, 5.427], "face": "(111)", "cells_in_the_ending": 1, "outer_planes_before_relaxing": "F, Ca at 0.8 Å, F at 1.6 Å", "on_the_relaxed_bare_face": "each element's outermost atom lies at a depth of 0.0 Å for F and 0.8 Å for Ca", "note": "The lattice lengths are the unstrained crystal's, and the bare levels the strained film's.", "hse06_gap_eV": 9.49, "r2scan_rvv10_gap_without_spin_orbit_coupling_eV": 7.94, "spin_orbit_coupling_included": false, "bare_ionisation_energy_eV": 9.8, "bare_electron_affinity_eV": 0.31}, "fit": "1 cell of CaF₂(111) on 1 of YOF(0001), with [01-1] along [1-210], in 12.4 Å² and 36 atoms; the film is strained by −1.3% and −1.3% in the plane and +1.5% along its normal", "values": {"valence_offset_eV": -2.8, "conduction_offset_eV": 0.03, "work_of_separation_J_per_m2": 1.23, "shortest_distance_across_A": 2.31, "interface_dipole_eV": -0.53, "alignment": "between types I and II, as the two conduction edges are nearly level"}, "standard_errors": {}, "definitions": {"valence_offset_eV": "The film's valence edge less the substrate's.", "conduction_offset_eV": "The film's conduction edge less the substrate's.", "work_of_separation_J_per_m2": "The energy to part the interface into two relaxed slabs, with the film still strained.", "shortest_distance_across_A": "The shortest distance between an atom of the substrate and one of the film.", "interface_dipole_eV": "How far joining raises the film's levels against the substrate's, from where a common vacuum level puts them."}, "search": ["the learned potential PET-MAD, with D3's dispersion, relaxed 32 placings, and has a work of separation of 1.29 J/m² for this one", "YOF ends, before relaxing and in one cell of its face, in F, Y at 1.0 Å, O at 1.6 Å", "CaF₂ ends, before relaxing and in one cell of its face, in F, Ca at 0.8 Å, F at 1.6 Å"], "other_endings": [], "bonding": "shortest distance across 2.31 Å (Ca–F, the film's atom first); contacts within 1.17 times their covalent radii and 0.7 Å of both atoms' shortest: Ca–F 8.1 per nm² at 2.31 Å, F–Y 8.1 per nm² at 2.49 Å", "structure": {"cell_A": [[3.786, 0.0, 0.0], [-1.893, 3.279, 0.0], [0.0, 0.0, 50.4]], "symbols": "F Y O O Y F F Y O O Y F F Y O O Y F F Ca F F Ca F F Ca F F Ca F F Ca F F Ca F", "substrate_atoms": 18, "positions_from_the_learned_potential_A": [[1.9, 1.1, 6.93], [0.0, 2.19, 7.99], [0.0, 0.0, 8.56], [0.0, 2.19, 10.25], [3.79, 0.0, 10.81], [1.89, 1.09, 11.87], [1.89, 3.28, 13.23], [1.89, 1.09, 14.27], [0.0, 2.19, 14.83], [1.89, 1.09, 16.54], [0.0, 2.19, 17.1], [0.0, 0.0, 18.15], [0.0, 2.19, 19.53], [0.0, 0.0, 20.59], [1.89, 1.09, 21.14], [0.0, 0.0, 22.85], [1.89, 1.1, 23.42], [0.0, 2.19, 24.42], [0.01, 2.19, 43.47], [1.9, 1.1, 42.64], [0.01, 0.01, 41.82], [1.9, 1.1, 40.28], [0.01, 0.0, 39.48], [0.01, 2.19, 38.66], [0.01, 0.01, 37.1], [0.01, 2.19, 36.29], [1.9, 1.1, 35.48], [0.01, 2.19, 33.92], [1.9, 1.1, 33.11], [0.01, 0.01, 32.3], [1.9, 1.1, 30.72], [0.01, 0.0, 29.94], [0.01, 2.19, 29.11], [0.0, 0.0, 27.54], [0.0, 2.19, 26.75], [1.9, 1.1, 25.89]], "relaxed_positions_A": [[1.9, 1.1, 6.93], [0.0, 2.19, 7.99], [0.0, 0.0, 8.56], [0.0, 2.19, 10.25], [3.79, 0.0, 10.81], [1.89, 1.09, 11.87], [1.89, 3.28, 13.23], [1.89, 1.09, 14.27], [0.0, 2.19, 14.83], [1.89, 1.09, 16.54], [0.0, 2.19, 17.1], [0.0, 0.0, 18.15], [0.0, 2.19, 19.52], [0.0, 0.0, 20.57], [1.89, 1.09, 21.12], [0.0, 0.0, 22.84], [1.89, 1.09, 23.39], [0.0, 2.19, 24.41], [0.0, 2.19, 43.43], [1.9, 1.1, 42.6], [0.01, 0.01, 41.78], [1.9, 1.1, 40.24], [0.0, 0.0, 39.44], [0.01, 2.19, 38.62], [0.0, 0.0, 37.06], [0.0, 2.19, 36.25], [1.9, 1.1, 35.44], [0.0, 2.19, 33.88], [1.9, 1.1, 33.07], [0.0, 0.0, 32.26], [1.9, 1.1, 30.7], [0.0, 0.0, 29.9], [0.0, 2.19, 29.1], [0.0, 0.0, 27.52], [0.0, 2.19, 26.72], [1.9, 1.09, 25.88]], "largest_force_eV_per_A": 0.022}, "run_times": ["structure search with the learned potential PET-MAD and D3 (36 atoms): 87 s on 16 vCPUs (AMD EPYC).", "r²SCAN+rVV10 potentials and edges of a bulk crystal in our DFT code, 2 runs (3 to 6 atoms): 9 to 11 s each on 16 vCPUs (AMD EPYC, Intel Xeon).", "HSE06 band edges of a bulk crystal in our DFT code, 2 runs (3 to 6 atoms): 5 to 9 s each on 16 vCPUs (AMD EPYC, Intel Xeon).", "r²SCAN+rVV10 relaxation of a slab in our DFT code, 3 runs (18 to 36 atoms): 18 to 58 s each on 16 vCPUs (AMD EPYC).", "r²SCAN+rVV10 single point of a slab in our DFT code, 3 runs (18 to 36 atoms): 9 to 31 s each on 16 vCPUs (AMD EPYC)."]}